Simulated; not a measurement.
{"subject": "Diffusion of Si along the Σ19 (331)[1-10] symmetric tilt boundary of Al (fcc)", "series": ["Solutes and the host's own atoms diffusing along the Σ19 (331)[1-10] symmetric tilt boundary of Al (fcc), in which the moving element changes", "Diffusion of Si along grain boundaries of Al (fcc), in which the boundary changes", "Diffusion of Si along the Σ19 (331)[1-10] symmetric tilt boundary of metals, in which the host changes"], "method": "Plane-wave PAW r²SCAN, at a cutoff of 300 eV, with no spin–orbit coupling, zero-point energy, tunnelling or entropy. The periodic cell has 150 sites and one defect, 9.4 Å from its images. Its size is fixed, as are the atoms at its second boundary, 14.2 Å away. The perfect crystal's cell has 108 sites, and meshes that are about as dense. A learned potential proposed the defect's forms and the hops between them, some of several atoms at once, within about 4.5 Å of the boundary. An optimiser of ours then relaxed on r²SCAN's forces the forms that might be lowest, and the forms and saddles of the lowest routes, aiming at 0.03 eV/Å, on 4 k-points and with a Gaussian smearing of 0.25 eV. Those runs had no spin. It passed by those of the host's hops that the potential, corrected by the case's DFT results, put about 0.3 eV or more under their route's top. Hops in which atoms pass from site to site in a ring round the cell were left out. Each relaxed hop was traced from end to end, in steps that move no atom by more than about 1 Å, so a short one may have no points but its ends and its top. No frequencies were calculated. Each energy is a single point on 22 k-points, with a search for lower electronic states, extrapolated from a smearing of 0.15 eV. There the program solves a few k-points and interpolates to the rest, and the search's trials take a coarser mesh. The other methods are such single points on r²SCAN's deciding structures, on 22 k-points, scaled to their own volume of Al: PBEsol (300 eV, lengths × 1.0048) and RPBE (300 eV, lengths × 1.0177). Lengths, charges and moments are r²SCAN's. A route is a chain of hops that carries Si on without end, at least partly along the named direction, and its migration barrier is its highest point over that defect's lowest form. A guest and its vacancy or extra atom travel together, within about half the cell's width, so routes on which they part are left out. Each activation energy counts from the lowest state in its own cell, so where the boundary binds the mover it can have a higher one than the crystal and still carry more. An activation energy adds the cost of forming that defect from the lowest state of Si in the same cell, with the host's atoms taken from or given to the perfect crystal.", "known_errors": "In random cases without a gap, a second search, twice as hard and on another potential, changed the easiest direction's value by 0.03 eV on average (2% of the mean value), and by over 0.1 eV in 4 of 32, and the other direction's by 0.02 eV on average (1% of the mean value), and by over 0.1 eV in 3 of 32. In tests, mostly of metals' grain boundaries, a new search in a cell of about twice the area changed the easiest direction's value by 0.15 eV on average (8% of the mean value), and by over 0.1 eV in 7 of 12, and the other direction's by 0.13 eV on average (6% of the mean value), and by over 0.1 eV in 3 of 11. One ordered boundary or interface at 0 K isn't a real one, which is more disordered and has many routes.", "lab_check": "This sort missed its lab check, of activation energies in metals. Differences between guests in one metal were off by 0.41 eV, or 148% of their measured size. Differences between metals' self-diffusion were off by 0.50 eV, or 54% of their measured size. Most guests' measurements are of the triple product, which includes segregation, and were compared with the route's top over the guest in the perfect crystal. The median of three of our higher-energy boundaries stood for a polycrystal. Each was taken in its easiest direction, though a real polycrystal needs the harder ones too.", "clean_boundary": {"method": "r²SCAN", "crystal": "fcc", "sigma": 19, "disorientation_deg": 26.53, "energy_J_m2": 0.6, "excess_volume_A": 0.47, "work_of_separation_J_m2": 1.59, "roomiest_hole_radius_A": 2.24, "roomiest_hole_radius_in_the_bulk_A": 2.0, "repeat_in_coincidence_cells": 1, "found_by": "A search of 1,290 trials on interatomic potentials, ranked by the learned PET-MAD, varied the grains' slide, the boundary's number of atoms and its repeat, at the crystal's composition. r²SCAN relaxed the lowest candidates, and this is the lowest of those that ended soundly, or the simplest that ties with it. Another form lies within 3% of its energy."}, "doubts": ["Some of these results are doubtful; see the notes after them."], "in_the_perfect_crystal": [{"defect": "Si on a site", "searched": {"PET-MAD": {"starts": 5, "forms": 1}, "r²SCAN": {"forms": 1}}, "forms": [{"form": "A", "Si": {"neighbours_A": {"Al": [2.8, 2.8, 2.81, 2.81, 2.81, 2.81, 2.81, 2.81, 2.81, 2.81, 2.81, 2.81]}, "next_atom_beyond_those_A": 3.98, "Voronoi_volume_A3": 15.7, "from_the_nearest_Al_site_A": 0.01}, "over_the_lowest_form_eV": {"r²SCAN": 0.0}}], "lowest_form_over_the_lowest_state_of_Si_here_eV": {"r²SCAN": 0.0, "PBEsol": 0.0, "RPBE": 0.0}}, {"defect": "Si in place of Al, with one Al vacancy", "searched": {"PET-MAD": {"starts": 20, "forms": 6, "paths": 12}, "r²SCAN": {"forms": 5, "paths": 2, "further_tops_looked_at": 1}}, "forms": [{"form": "A", "Si": {"neighbours_A": {"Al": [2.75, 2.75, 2.75, 2.76, 2.81, 2.82, 2.83, 2.83, 2.83, 2.83, 2.83]}, "next_atom_beyond_those_A": 3.94, "Voronoi_volume_A3": 16.6, "from_the_nearest_Al_site_A": 0.04}, "emptiest_Al_site_before_it_was_emptied": {"neighbours_A": {"Al": [2.82, 2.82, 2.82, 2.82, 2.82, 2.82, 2.82, 2.82, 2.82, 2.82, 2.82, 2.82]}, "next_atom_beyond_those_A": 3.99, "Voronoi_volume_A3": 15.9}, "nearest_atom_to_that_site_now_A": 2.75, "Si_to_that_A": 2.79, "over_the_lowest_form_eV": {"r²SCAN": 0.0}}, {"form": "B", "Si": {"neighbours_A": {"Al": [2.79, 2.8, 2.81, 2.81, 2.81, 2.81, 2.81, 2.81, 2.81, 2.82, 2.83, 2.83]}, "next_atom_beyond_those_A": 3.98, "Voronoi_volume_A3": 15.7, "from_the_nearest_Al_site_A": 0.01}, "emptiest_Al_site_before_it_was_emptied": {"neighbours_A": {"Al": [2.82, 2.82, 2.82, 2.82, 2.82, 2.82, 2.82, 2.82, 2.82, 2.82, 2.82, 2.82]}, "next_atom_beyond_those_A": 3.99, "Voronoi_volume_A3": 15.9}, "nearest_atom_to_that_site_now_A": 2.78, "Si_to_that_A": 4.9, "over_the_lowest_form_eV": {"r²SCAN": 0.08}}, {"form": "C", "Si": {"neighbours_A": {"Al": [2.8, 2.8, 2.8, 2.8, 2.8, 2.81, 2.81, 2.81, 2.81, 2.82, 2.82, 2.82]}, "next_atom_beyond_those_A": 3.97, "Voronoi_volume_A3": 15.7, "from_the_nearest_Al_site_A": 0.01}, "emptiest_Al_site_before_it_was_emptied": {"neighbours_A": {"Al": [2.82, 2.82, 2.82, 2.82, 2.82, 2.82, 2.82, 2.82, 2.82, 2.82, 2.82, 2.82]}, "next_atom_beyond_those_A": 3.99, "Voronoi_volume_A3": 15.9}, "nearest_atom_to_that_site_now_A": 2.78, "Si_to_that_A": 4.01, "over_the_lowest_form_eV": {"r²SCAN": 0.09}}], "lowest_form_over_the_lowest_state_of_Si_here_eV": {"r²SCAN": 0.66, "PBEsol": 0.71, "RPBE": 0.59}, "main_hops": [{"hop": 1, "between_forms": ["A", "A"], "atoms_that_move_A": [["Si", 2.75]], "Si_at_the_top": {"neighbours_A": {"Al": [2.52, 2.52, 2.53, 2.53, 3.04, 3.05, 3.06, 3.07]}, "next_atom_beyond_those_A": 3.71, "Voronoi_volume_A3": 19.4}, "top_over_its_two_ends_eV": {"r²SCAN": [0.63, 0.63]}, "top_over_the_lowest_form_eV": {"r²SCAN": 0.63}}, {"hop": 2, "between_forms": ["A", "A"], "atoms_that_move_A": [["Al", 2.69]], "Al_at_the_top": {"neighbours_A": {"Si": [2.52], "Al": [2.58, 2.59, 2.63, 3.01, 3.02, 3.12, 3.12]}, "next_atom_beyond_those_A": 3.61, "Voronoi_volume_A3": 19.9}, "top_over_its_two_ends_eV": {"r²SCAN": [0.69, 0.69]}, "top_over_the_lowest_form_eV": {"r²SCAN": 0.69}}], "lowest_route_in_any_direction": {"hops_in_a_repeat": 4, "repeat_A": 2.83, "highest_hop": 2, "migration_barrier_eV": {"r²SCAN": 0.69, "PBEsol": 0.57, "RPBE": 0.52}}}, {"defect": "Si as an interstitial, or on a site beside an interstitial Al atom", "not_calculated": "The learned potential put this defect's forms, and any routes that it found, over 1 eV above another's."}], "at_the_boundary": [{"defect": "Si on a site", "searched": {"PET-MAD": {"starts": 21, "forms": 5}, "r²SCAN": {"forms": 3}}, "forms": [{"form": "A", "Si": {"height_A": 1.38, "neighbours_A": {"Al": [2.54, 2.63, 2.68, 2.68, 2.73, 2.73, 2.8, 2.8, 2.99, 2.99]}, "next_atom_beyond_those_A": 3.85, "Voronoi_volume_A3": 16.1, "from_the_nearest_Al_site_A": 0.08}, "over_the_lowest_form_eV": {"r²SCAN": 0.0}}], "lowest_form_over_the_lowest_state_of_Si_here_eV": {"r²SCAN": 0.0, "PBEsol": 0.0, "RPBE": 0.0}}, {"defect": "Si in place of Al, with one Al vacancy", "searched": {"PET-MAD": {"starts": 110, "forms": 113, "paths": 446}, "r²SCAN": {"forms": 14, "paths": 9, "further_tops_looked_at": 29}}, "forms": [{"form": "A", "Si": {"height_A": 1.37, "neighbours_A": {"Al": [2.51, 2.63, 2.63, 2.67, 2.7, 2.74, 2.76, 2.91, 2.93]}, "next_atom_beyond_those_A": 3.74, "Voronoi_volume_A3": 16.6, "from_the_nearest_Al_site_A": 0.09}, "emptiest_Al_site_before_it_was_emptied": {"height_A": 1.3, "neighbours_A": {"Al": [2.59, 2.72, 2.74, 2.74, 2.78, 2.78, 2.82, 2.82, 2.93, 2.93]}, "next_atom_beyond_those_A": 3.83, "Voronoi_volume_A3": 16.9}, "nearest_atom_to_that_site_now_A": 2.28, "Si_to_that_A": 2.86, "over_the_lowest_form_eV": {"r²SCAN": 0.0}}, {"form": "B", "Si": {"height_A": 1.36, "neighbours_A": {"Al": [2.51, 2.62, 2.63, 2.67, 2.69, 2.75, 2.77, 2.87, 2.9]}, "next_atom_beyond_those_A": 3.38, "Voronoi_volume_A3": 16.1, "from_the_nearest_Al_site_A": 0.1}, "emptiest_Al_site_before_it_was_emptied": {"height_A": 1.3, "neighbours_A": {"Al": [2.59, 2.72, 2.74, 2.74, 2.78, 2.78, 2.82, 2.82, 2.93, 2.93]}, "next_atom_beyond_those_A": 3.83, "Voronoi_volume_A3": 16.9}, "nearest_atom_to_that_site_now_A": 1.54, "Si_to_that_A": 2.86, "host_atoms_well_off_their_sites": 1, "over_the_lowest_form_eV": {"r²SCAN": 0.04}}, {"form": "C", "Si": {"height_A": 1.36, "neighbours_A": {"Al": [2.53, 2.62, 2.68, 2.69, 2.7, 2.72, 2.83, 2.85, 2.96, 2.97]}, "next_atom_beyond_those_A": 3.84, "Voronoi_volume_A3": 16.1, "from_the_nearest_Al_site_A": 0.08}, "emptiest_Al_site_before_it_was_emptied": {"height_A": 1.3, "neighbours_A": {"Al": [2.59, 2.72, 2.74, 2.74, 2.78, 2.78, 2.82, 2.82, 2.93, 2.93]}, "next_atom_beyond_those_A": 3.83, "Voronoi_volume_A3": 16.9}, "nearest_atom_to_that_site_now_A": 1.37, "Si_to_that_A": 5.63, "host_atoms_well_off_their_sites": 1, "over_the_lowest_form_eV": {"r²SCAN": 0.06}}, {"form": "D", "Si": {"height_A": 1.24, "neighbours_A": {"Al": [2.7, 2.71, 2.71, 2.78, 2.79, 2.79, 2.8, 2.8, 2.81]}, "next_atom_beyond_those_A": 3.79, "Voronoi_volume_A3": 19.4, "from_the_nearest_Al_site_A": 0.1}, "emptiest_Al_site_before_it_was_emptied": {"height_A": 1.3, "neighbours_A": {"Al": [2.59, 2.72, 2.74, 2.74, 2.78, 2.78, 2.82, 2.82, 2.93, 2.93]}, "next_atom_beyond_those_A": 3.83, "Voronoi_volume_A3": 16.9}, "nearest_atom_to_that_site_now_A": 2.54, "Si_to_that_A": 2.54, "over_the_lowest_form_eV": {"r²SCAN": 0.27}}, {"form": "E", "Si": {"height_A": 3.0, "neighbours_A": {"Al": [2.63, 2.72, 2.74, 2.76, 2.76, 2.77, 2.78, 2.83, 2.88, 2.93, 3.06]}, "next_atom_beyond_those_A": 3.91, "Voronoi_volume_A3": 16.4, "from_the_nearest_Al_site_A": 0.06}, "emptiest_Al_site_before_it_was_emptied": {"height_A": 1.3, "neighbours_A": {"Al": [2.59, 2.72, 2.74, 2.74, 2.78, 2.78, 2.82, 2.82, 2.93, 2.93]}, "next_atom_beyond_those_A": 3.83, "Voronoi_volume_A3": 16.9}, "nearest_atom_to_that_site_now_A": 1.41, "Si_to_that_A": 2.75, "host_atoms_well_off_their_sites": 1, "over_the_lowest_form_eV": {"r²SCAN": 0.29}}, {"form": "F", "Si": {"height_A": 2.01, "neighbours_A": {"Al": [2.73, 2.74, 2.75, 2.75, 2.78, 2.86, 2.87, 2.9, 2.91, 2.91]}, "next_atom_beyond_those_A": 3.81, "Voronoi_volume_A3": 18.2, "from_the_nearest_Al_site_A": 0.08}, "emptiest_Al_site_before_it_was_emptied": {"height_A": 2.97, "neighbours_A": {"Al": [2.74, 2.74, 2.8, 2.8, 2.82, 2.82, 2.82, 2.82, 2.83, 2.89, 2.89, 3.03]}, "next_atom_beyond_those_A": 3.94, "Voronoi_volume_A3": 16.0}, "nearest_atom_to_that_site_now_A": 2.59, "Si_to_that_A": 2.78, "over_the_lowest_form_eV": {"r²SCAN": 0.46}}, {"form": "G", "Si": {"height_A": 2.95, "neighbours_A": {"Al": [2.7, 2.7, 2.71, 2.72, 2.73, 2.8, 2.84, 2.88, 2.9, 2.95, 3.01]}, "next_atom_beyond_those_A": 3.91, "Voronoi_volume_A3": 17.0, "from_the_nearest_Al_site_A": 0.1}, "emptiest_Al_site_before_it_was_emptied": {"height_A": 1.92, "neighbours_A": {"Al": [2.78, 2.78, 2.82, 2.82, 2.82, 2.82, 2.89, 2.89, 2.93, 2.95, 2.95]}, "next_atom_beyond_those_A": 3.84, "Voronoi_volume_A3": 17.7}, "nearest_atom_to_that_site_now_A": 2.71, "Si_to_that_A": 2.72, "over_the_lowest_form_eV": {"r²SCAN": 0.52}}, {"form": "H", "Si": {"height_A": 2.97, "neighbours_A": {"Al": [2.68, 2.69, 2.74, 2.74, 2.75, 2.76, 2.82, 2.83, 2.83, 2.91, 2.92]}, "next_atom_beyond_those_A": 3.91, "Voronoi_volume_A3": 16.3, "from_the_nearest_Al_site_A": 0.07}, "emptiest_Al_site_before_it_was_emptied": {"height_A": 0.0, "neighbours_A": {"Al": [2.82, 2.82, 2.89, 2.89, 2.89, 2.89, 2.93, 2.93, 2.93, 2.93, 3.03, 3.03]}, "next_atom_beyond_those_A": 4.14, "Voronoi_volume_A3": 17.8}, "nearest_atom_to_that_site_now_A": 2.78, "Si_to_that_A": 3.02, "over_the_lowest_form_eV": {"r²SCAN": 0.58}}], "lowest_form_over_the_lowest_state_of_Si_here_eV": {"r²SCAN": 0.48, "PBEsol": 0.42, "RPBE": 0.39}, "main_hops": [{"hop": 1, "between_forms": ["A", "A"], "atoms_that_move_A": [["Si", 2.9]], "Si_at_the_top": {"height_A": 1.15, "neighbours_A": {"Al": [2.49, 2.51, 2.53, 2.66, 2.75, 2.82]}, "next_atom_beyond_those_A": 3.26, "Voronoi_volume_A3": 18.3}, "top_over_its_two_ends_eV": {"r²SCAN": [0.2, 0.2]}, "top_over_the_lowest_form_eV": {"r²SCAN": 0.2}}, {"hop": 2, "between_forms": ["B", "D"], "atoms_that_move_A": [["Al", 2.75], ["Al", 1.52]], "Al_at_the_top": {"height_A": 1.09, "neighbours_A": {"Al": [2.57, 2.6, 2.64, 2.73, 2.91], "Si": [2.79]}, "next_atom_beyond_those_A": 3.2, "Voronoi_volume_A3": 19.9}, "top_over_its_two_ends_eV": {"r²SCAN": [0.52, 0.29]}, "top_over_the_lowest_form_eV": {"r²SCAN": 0.56}}, {"hop": 3, "between_forms": ["F", "G"], "atoms_that_move_A": [["Si", 2.68]], "Si_at_the_top": {"height_A": 2.14, "neighbours_A": {"Al": [2.5, 2.55, 2.56, 2.66, 2.71, 2.85]}, "next_atom_beyond_those_A": 3.28, "Voronoi_volume_A3": 19.8}, "top_over_its_two_ends_eV": {"r²SCAN": [0.43, 0.36]}, "top_over_the_lowest_form_eV": {"r²SCAN": 0.89}}, {"hop": 4, "between_forms": ["F", "one that isn't listed"], "atoms_that_move_A": [["Al", 2.59]], "Al_at_the_top": {"height_A": 2.37, "neighbours_A": {"Si": [2.52], "Al": [2.68, 2.69, 2.69, 2.9, 3.03, 3.15, 3.24]}, "next_atom_beyond_those_A": 3.38, "Voronoi_volume_A3": 20.5}, "top_over_the_lowest_form_eV": {"r²SCAN": 0.92}}, {"hop": 5, "between_forms": ["E", "H"], "atoms_that_move_A": [["Al", 2.8], ["Al", 1.32]], "Al_at_the_top": {"height_A": 0.87, "neighbours_A": {"Si": [2.5], "Al": [2.61, 2.7, 2.72, 2.84, 2.89, 2.93]}, "next_atom_beyond_those_A": 3.47, "Voronoi_volume_A3": 20.2}, "top_over_its_two_ends_eV": {"r²SCAN": [0.7, 0.42]}, "top_over_the_lowest_form_eV": {"r²SCAN": 1.0}}], "lowest_route_along_[1-10]": {"hops_in_a_repeat": 7, "repeat_A": {"[1-10]": 2.82, "[11-6]": 0.0}, "highest_hop": 2, "migration_barrier_eV": {"r²SCAN": 0.56, "PBEsol": 0.56, "RPBE": 0.49}}, "lowest_route_along_[11-6]": {"hops_in_a_repeat": 10, "repeat_A": {"[1-10]": 1.41, "[11-6]": 6.16}, "highest_hop": 5, "migration_barrier_eV": {"r²SCAN": 1.0, "PBEsol": 0.94, "RPBE": 0.85}}}, {"defect": "Si as an interstitial, or on a site beside an interstitial Al atom", "searched": {"PET-MAD": {"starts": 120, "forms": 27, "paths": 228}, "r²SCAN": {"forms": 6, "paths": 8, "further_tops_looked_at": 14}}, "forms": [{"form": "A", "Si": {"height_A": 0.0, "neighbours_A": {"Al": [2.42, 2.43, 2.58, 2.59, 2.6, 2.6, 2.73, 2.75]}, "next_atom_beyond_those_A": 3.49, "Voronoi_volume_A3": 15.0, "from_the_nearest_Al_site_A": 2.04}, "over_the_lowest_form_eV": {"r²SCAN": 0.0}}, {"form": "B", "Si": {"height_A": 1.39, "neighbours_A": {"Al": [2.56, 2.65, 2.68, 2.7, 2.72, 2.75, 2.76, 2.79, 2.98, 3.08]}, "next_atom_beyond_those_A": 3.86, "Voronoi_volume_A3": 16.3, "from_the_nearest_Al_site_A": 0.1}, "Al_atom_farthest_off_a_site": {"height_A": 0.0, "neighbours_A": {"Al": [2.49, 2.49, 2.6, 2.61, 2.68, 2.76, 2.77, 2.82, 3.15, 3.17]}, "next_atom_beyond_those_A": 3.75, "Voronoi_volume_A3": 15.5, "from_the_nearest_Al_site_A": 2.03}, "Si_to_that_A": 4.51, "host_atoms_well_off_their_sites": 1, "over_the_lowest_form_eV": {"r²SCAN": 0.39}}, {"form": "C", "Si": {"height_A": 0.08, "neighbours_A": {"Al": [2.56, 2.65, 2.67, 2.69, 2.83, 2.86, 2.89, 2.96, 2.97, 3.03, 3.15]}, "next_atom_beyond_those_A": 3.45, "Voronoi_volume_A3": 16.6, "from_the_nearest_Al_site_A": 0.4}, "Al_atom_farthest_off_a_site": {"height_A": 0.01, "neighbours_A": {"Al": [2.51, 2.51, 2.61, 2.62, 2.79, 2.95, 2.98, 2.98, 3.0], "Si": [2.56]}, "next_atom_beyond_those_A": 3.94, "Voronoi_volume_A3": 15.6, "from_the_nearest_Al_site_A": 2.05}, "Si_to_that_A": 2.56, "host_atoms_well_off_their_sites": 1, "over_the_lowest_form_eV": {"r²SCAN": 0.64}}, {"form": "D", "Si": {"height_A": 0.0, "neighbours_A": {"Al": [2.73, 2.76, 2.81, 2.81, 2.92, 2.92, 2.93, 2.94, 3.01, 3.02, 3.06, 3.06]}, "next_atom_beyond_those_A": 4.11, "Voronoi_volume_A3": 17.7, "from_the_nearest_Al_site_A": 0.07}, "Al_atom_farthest_off_a_site": {"height_A": 0.0, "neighbours_A": {"Al": [2.5, 2.5, 2.6, 2.61, 2.67, 2.81, 2.82, 2.82, 3.1, 3.11]}, "next_atom_beyond_those_A": 3.79, "Voronoi_volume_A3": 15.6, "from_the_nearest_Al_site_A": 2.03}, "Si_to_that_A": 4.51, "host_atoms_well_off_their_sites": 1, "over_the_lowest_form_eV": {"r²SCAN": 0.73}}], "lowest_form_over_the_lowest_state_of_Si_here_eV": {"r²SCAN": 0.16, "PBEsol": 0.1, "RPBE": 0.09}, "main_hops": [{"hop": 1, "between_forms": ["A", "A"], "atoms_that_move_A": [["Si", 2.71]], "Si_at_the_top": {"height_A": 0.0, "neighbours_A": {"Al": [2.45, 2.47, 2.47, 2.56, 2.56, 2.58, 2.59]}, "next_atom_beyond_those_A": 3.49, "Voronoi_volume_A3": 15.4}, "top_over_its_two_ends_eV": {"r²SCAN": [0.27, 0.27]}, "top_over_the_lowest_form_eV": {"r²SCAN": 0.27}}, {"hop": 2, "between_forms": ["A", "B"], "atoms_that_move_A": [["Al", 2.72], ["Si", 2.58], ["Al", 2.45]], "Si_at_the_top": {"height_A": 0.73, "neighbours_A": {"Al": [2.45, 2.45, 2.54, 2.69, 2.78, 2.83, 3.05]}, "next_atom_beyond_those_A": 3.1, "Voronoi_volume_A3": 17.3}, "top_over_its_two_ends_eV": {"r²SCAN": [0.95, 0.56]}, "top_over_the_lowest_form_eV": {"r²SCAN": 0.95}}, {"hop": 3, "between_forms": ["C", "D"], "atoms_that_move_A": [["Al", 3.09]], "Al_at_the_top": {"height_A": 0.0, "neighbours_A": {"Al": [2.52, 2.53, 2.53, 2.6, 2.6, 2.67, 2.68]}, "next_atom_beyond_those_A": 3.47, "Voronoi_volume_A3": 16.2}, "top_over_its_two_ends_eV": {"r²SCAN": [0.44, 0.35]}, "top_over_the_lowest_form_eV": {"r²SCAN": 1.08}}], "lowest_route_along_[1-10]": {"hops_in_a_repeat": 1, "repeat_A": {"[1-10]": 2.82, "[11-6]": 0.0}, "highest_hop": 1, "migration_barrier_eV": {"r²SCAN": 0.27, "PBEsol": 0.24, "RPBE": 0.22}}, "lowest_route_along_[11-6]": {"hops_in_a_repeat": 5, "repeat_A": {"[1-10]": 1.41, "[11-6]": 6.16}, "highest_hop": 3, "migration_barrier_eV": {"r²SCAN": 1.08, "PBEsol": 0.92, "RPBE": 0.88}}}], "result": {"in the perfect crystal": {"carried_in_r²SCAN_by": "Si in place of Al, with one Al vacancy", "activation_energy_eV": {"r²SCAN": 1.35, "PBEsol": 1.28, "RPBE": 1.11}}, "along [1-10]": {"carried_in_r²SCAN_by": "Si as an interstitial, or on a site beside an interstitial Al atom", "activation_energy_eV": {"r²SCAN": 0.43, "PBEsol": 0.34, "RPBE": 0.31}}, "along [11-6]": {"carried_in_r²SCAN_by": "Si as an interstitial, or on a site beside an interstitial Al atom", "activation_energy_eV": {"r²SCAN": 1.24, "PBEsol": 1.02, "RPBE": 0.97}}, "segregation_energy_eV_negative_if_bound": {"r²SCAN": -0.34, "PBEsol": -0.25, "RPBE": -0.25}, "easiest_top_over_the_lowest_state_in_the_perfect_crystal_eV": {"r²SCAN": 0.09, "PBEsol": 0.1, "RPBE": 0.06}, "easiest_direction_less_the_perfect_crystal_eV": {"r²SCAN": -0.92, "PBEsol": -0.94, "RPBE": -0.8}, "agreement": "The methods agree on the sign. In r²SCAN, PBEsol and RPBE the activation energy is lower along the boundary. They span 0.14 eV, or 15% of the largest.", "with_the_segregation_energy_counted": {"about": "That difference plus the segregation energy is the change in the activation energy of the flux of Si, while it's dilute and in equilibrium with the perfect crystal. A strongly bound one soon fills its sites, and then gains less.", "easiest_direction_less_the_perfect_crystal_eV": {"r²SCAN": -1.26, "PBEsol": -1.18, "RPBE": -1.05}, "agreement": "The methods agree on the sign. In r²SCAN, PBEsol and RPBE that flux has a lower activation energy along the boundary. They span 0.21 eV, or 17% of the largest."}, "log10_rates": {"about": "The common logarithm of (kT/h) exp(−E/kT), per second, with that activation energy as E. The prefactor is assumed, and entropies and correlation are left out, so it may be off by a few powers of ten.", "at_100_C": {"easiest direction": {"r²SCAN": 7.1, "PBEsol": 8.3, "RPBE": 8.7, "spread": 1.6}, "perfect crystal": {"r²SCAN": -5.3, "PBEsol": -4.4, "RPBE": -2.1, "spread": 3.2}}, "at_400_C": {"easiest direction": {"r²SCAN": 9.9, "PBEsol": 10.6, "RPBE": 10.8, "spread": 0.9}, "perfect crystal": {"r²SCAN": 3.0, "PBEsol": 3.6, "RPBE": 4.8, "spread": 1.8}}}}, "structures": {"of": "Si as an interstitial, or on a site beside an interstitial Al atom, at the boundary, relaxed in r²SCAN", "cell_A": [[7.0616, -6.1562, 0.0], [7.0616, 6.1562, 0.0], [0.0, 0.0, 28.4413]], "boundary_at_z_A": 14.22, "symbols": "Al Al Al Al Al Al Al Al Al Al Al Al Al Al Al Al Al Al Al Al Al Al Al Al Al Al Al Al Al Al Al Al Al Al Al Al Al Al Al Al Al Al Al Al Al Al Al Al Al Al Al Al Al Al Al Al Al Al Al Al Al Al Al Al Al Al Al Al Al Al Al Al Al Al Al Al Al Al Al Al Al Al Al Al Al Al Al Al Al Al Al Al Al Al Al Al Al Al Al Al Al Al Al Al Al Al Al Al Al Al Al Al Al Al Al Al Al Al Al Al Al Al Al Al Al Al Al Al Al Al Al Al Al Al Al Al Al Al Al Al Al Al Al Al Al Al Al Al Al Al Si", "lowest_form_A": [[1.41, 4.58, 0.0], [1.41, 0.63, 1.3], [0.0, 2.94, 1.92], [0.0, 2.94, 26.52], [1.41, 0.63, 27.14], [4.24, 4.58, 0.0], [4.24, 0.63, 1.3], [2.82, 2.94, 1.92], [2.82, 2.94, 26.52], [4.24, 0.63, 27.14], [7.06, 4.58, 0.0], [7.06, 0.63, 1.3], [5.65, 2.94, 1.92], [5.65, 2.94, 26.52], [7.06, 0.63, 27.14], [9.89, 4.58, 0.0], [9.89, 0.63, 1.3], [8.47, 2.94, 1.92], [8.47, 2.94, 26.52], [9.89, 0.63, 27.14], [12.71, 4.58, 0.0], [12.71, 0.63, 1.3], [11.3, 2.94, 1.92], [11.3, 2.94, 26.52], [12.71, 0.63, 27.14], [1.41, 5.14, 2.96], [1.41, 1.31, 3.91], [0.0, 3.56, 4.76], [1.42, 5.83, 5.7], [1.42, 1.94, 6.61], [0.0, 4.22, 7.5], [0.01, 0.32, 8.45], [1.43, 2.58, 9.28], [0.01, 4.87, 10.24], [0.01, 0.99, 11.19], [1.43, 3.18, 11.91], [-0.02, 5.57, 12.89], [-0.0, 1.58, 14.22], [-0.01, 5.57, 15.55], [1.43, 3.18, 16.53], [0.01, 0.99, 17.25], [0.01, 4.87, 18.2], [1.43, 2.58, 19.16], [0.01, 0.32, 19.99], [0.0, 4.22, 20.94], [1.42, 1.94, 21.83], [1.42, 5.83, 22.74], [0.0, 3.56, 23.68], [1.41, 1.31, 24.53], [1.41, 5.14, 25.48], [4.24, 5.14, 2.96], [4.24, 1.31, 3.92], [2.83, 3.56, 4.77], [4.24, 5.83, 5.7], [4.24, 1.95, 6.64], [2.84, 4.22, 7.51], [2.84, 0.32, 8.45], [4.25, 2.61, 9.38], [2.86, 4.87, 10.24], [2.86, 0.99, 11.19], [4.26, 3.22, 12.24], [2.9, 5.6, 12.89], [2.89, 1.58, 14.22], [2.9, 5.59, 15.55], [4.26, 3.22, 16.21], [2.86, 0.99, 17.25], [2.86, 4.87, 18.2], [4.25, 2.61, 19.06], [2.84, 0.32, 19.99], [2.84, 4.22, 20.93], [4.24, 1.95, 21.81], [4.24, 5.83, 22.74], [2.83, 3.55, 23.67], [4.24, 1.31, 24.53], [4.24, 5.14, 25.48], [7.06, 5.14, 2.96], [7.06, 1.31, 3.92], [5.65, 3.55, 4.77], [7.06, 5.83, 5.7], [7.07, 1.95, 6.64], [5.66, 4.2, 7.52], [5.66, 0.34, 8.45], [7.08, 2.61, 9.39], [5.66, 4.84, 10.26], [5.66, 1.03, 11.2], [7.09, 3.22, 12.27], [5.67, 5.53, 12.91], [5.68, 1.61, 14.22], [5.68, 5.53, 15.53], [7.09, 3.22, 16.17], [5.66, 1.03, 17.25], [5.66, 4.84, 18.18], [7.08, 2.61, 19.05], [5.66, 0.34, 19.99], [5.66, 4.2, 20.92], [7.07, 1.95, 21.8], [7.07, 5.82, 22.74], [5.65, 3.55, 23.67], [7.06, 1.31, 24.53], [7.06, 5.14, 25.48], [9.89, 5.14, 2.96], [9.89, 1.31, 3.92], [8.48, 3.56, 4.77], [9.89, 5.83, 5.7], [9.89, 1.95, 6.64], [8.48, 4.21, 7.53], [8.49, 0.34, 8.47], [9.9, 2.61, 9.39], [8.49, 4.85, 10.28], [8.5, 1.01, 11.22], [9.91, 3.22, 12.27], [8.5, 5.56, 12.92], [8.5, 1.62, 14.22], [8.5, 5.56, 15.52], [9.91, 3.22, 16.17], [8.5, 1.01, 17.23], [8.49, 4.85, 18.16], [9.9, 2.61, 19.05], [8.49, 0.34, 19.98], [8.48, 4.21, 20.91], [9.89, 1.95, 21.8], [9.89, 5.82, 22.74], [8.48, 3.56, 23.67], [9.89, 1.31, 24.53], [9.89, 5.14, 25.48], [12.71, 5.14, 2.96], [12.71, 1.31, 3.92], [11.3, 3.56, 4.77], [12.71, 5.83, 5.7], [12.72, 1.95, 6.64], [11.31, 4.21, 7.52], [11.32, 0.34, 8.45], [12.73, 2.61, 9.38], [11.31, 4.84, 10.26], [11.34, 1.04, 11.19], [12.73, 3.22, 12.23], [11.33, 5.53, 12.91], [11.32, 1.61, 14.22], [11.33, 5.53, 15.53], [12.73, 3.22, 16.21], [11.34, 1.03, 17.25], [11.32, 4.84, 18.18], [12.73, 2.61, 19.06], [11.32, 0.34, 19.99], [11.31, 4.21, 20.92], [12.72, 1.95, 21.8], [12.71, 5.83, 22.74], [11.3, 3.56, 23.67], [12.71, 1.31, 24.52], [12.71, 5.14, 25.48], [1.47, 3.91, 14.22]], "top_of_the_easiest_route_A": [[1.41, 4.58, 0.0], [1.41, 0.63, 1.3], [0.0, 2.94, 1.92], [0.0, 2.94, 26.52], [1.41, 0.63, 27.14], [4.24, 4.58, 0.0], [4.24, 0.63, 1.3], [2.82, 2.94, 1.92], [2.82, 2.94, 26.52], [4.24, 0.63, 27.14], [7.06, 4.58, 0.0], [7.06, 0.63, 1.3], [5.65, 2.94, 1.92], [5.65, 2.94, 26.52], [7.06, 0.63, 27.14], [9.89, 4.58, 0.0], [9.89, 0.63, 1.3], [8.47, 2.94, 1.92], [8.47, 2.94, 26.52], [9.89, 0.63, 27.14], [12.71, 4.58, 0.0], [12.71, 0.63, 1.3], [11.3, 2.94, 1.92], [11.3, 2.94, 26.52], [12.71, 0.63, 27.14], [1.41, 5.14, 2.96], [1.42, 1.31, 3.92], [0.01, 3.56, 4.77], [1.43, 5.83, 5.7], [1.44, 1.95, 6.64], [0.03, 4.22, 7.52], [0.04, 0.34, 8.46], [1.46, 2.6, 9.38], [0.04, 4.86, 10.25], [0.06, 1.0, 11.21], [1.43, 3.23, 12.15], [0.05, 5.56, 12.91], [0.04, 1.57, 14.22], [0.05, 5.56, 15.53], [1.43, 3.22, 16.29], [0.06, 1.0, 17.23], [0.04, 4.85, 18.19], [1.46, 2.6, 19.07], [0.04, 0.34, 19.98], [0.03, 4.21, 20.92], [1.44, 1.95, 21.8], [1.43, 5.83, 22.74], [0.01, 3.56, 23.67], [1.42, 1.31, 24.52], [1.41, 5.14, 25.48], [4.24, 5.14, 2.96], [4.25, 1.31, 3.92], [2.84, 3.56, 4.77], [4.25, 5.83, 5.7], [4.26, 1.95, 6.64], [2.85, 4.22, 7.52], [2.86, 0.33, 8.47], [4.27, 2.6, 9.37], [2.87, 4.87, 10.27], [2.87, 1.0, 11.23], [4.32, 3.23, 12.12], [2.87, 5.75, 12.87], [2.87, 1.23, 14.23], [2.87, 5.74, 15.57], [4.32, 3.23, 16.31], [2.87, 0.99, 17.22], [2.86, 4.87, 18.18], [4.27, 2.6, 19.08], [2.86, 0.33, 19.98], [2.85, 4.22, 20.92], [4.26, 1.95, 21.81], [4.25, 5.83, 22.74], [2.84, 3.56, 23.67], [4.25, 1.31, 24.52], [4.24, 5.14, 25.48], [7.06, 5.14, 2.97], [7.07, 1.31, 3.92], [5.66, 3.56, 4.78], [7.08, 5.83, 5.7], [7.09, 1.95, 6.64], [5.68, 4.21, 7.52], [5.68, 0.34, 8.46], [7.08, 2.62, 9.39], [5.69, 4.86, 10.25], [5.68, 1.0, 11.21], [7.09, 3.2, 12.26], [5.7, 5.56, 12.91], [5.71, 1.58, 14.22], [5.7, 5.56, 15.53], [7.09, 3.2, 16.18], [5.68, 1.0, 17.23], [5.69, 4.86, 18.19], [7.08, 2.61, 19.06], [5.68, 0.33, 19.98], [5.67, 4.21, 20.92], [7.08, 1.95, 21.8], [7.08, 5.83, 22.74], [5.66, 3.56, 23.67], [7.07, 1.31, 24.52], [7.06, 5.14, 25.48], [9.89, 5.14, 2.97], [9.9, 1.31, 3.91], [8.48, 3.56, 4.77], [9.9, 5.83, 5.71], [9.91, 1.96, 6.64], [8.5, 4.21, 7.52], [8.5, 0.34, 8.46], [9.93, 2.62, 9.38], [8.51, 4.85, 10.26], [8.49, 1.04, 11.16], [9.93, 3.19, 12.24], [8.5, 5.47, 12.9], [8.52, 1.66, 14.22], [8.5, 5.46, 15.54], [9.93, 3.18, 16.21], [8.49, 1.04, 17.28], [8.51, 4.85, 18.19], [9.92, 2.61, 19.06], [8.5, 0.34, 19.98], [8.5, 4.21, 20.92], [9.91, 1.95, 21.8], [9.9, 5.83, 22.74], [8.48, 3.56, 23.67], [9.9, 1.31, 24.53], [9.89, 5.14, 25.48], [12.71, 5.14, 2.96], [12.72, 1.31, 3.92], [11.31, 3.56, 4.77], [12.73, 5.83, 5.7], [12.73, 1.95, 6.64], [11.33, 4.22, 7.52], [11.33, 0.34, 8.46], [12.76, 2.62, 9.39], [11.34, 4.85, 10.26], [11.38, 1.04, 11.17], [12.78, 3.2, 12.26], [11.38, 5.47, 12.9], [11.36, 1.66, 14.22], [11.38, 5.46, 15.54], [12.78, 3.2, 16.18], [11.38, 1.04, 17.27], [11.34, 4.84, 18.18], [12.76, 2.62, 19.05], [11.33, 0.34, 19.98], [11.33, 4.21, 20.92], [12.73, 1.95, 21.8], [12.73, 5.83, 22.74], [11.31, 3.56, 23.67], [12.72, 1.31, 24.52], [12.71, 5.14, 25.48], [2.91, 3.68, 14.22]]}, "notes_on_the_results": {"doubts": ["For Si in place of Al, with one Al vacancy, at the boundary: at its highest point along [11-6] the two sides have sheared by 0.4 Å, which one defect couldn't do to a wide boundary, so that barrier may depend on the cell's width."]}, "run_times": ["search for forms and paths on the learned potential PET-MAD, 21 runs (107 to 151 atoms): 2 to 1,417 s each on 8 vCPUs (AMD EPYC, Intel Xeon).", "search for forms and paths on the learned potential PET-MAD, 2 runs (149 to 151 atoms): 2,349 to 2,581 s each on 16 vCPUs (AMD EPYC, Intel Xeon).", "force constants on the learned potential PET-MAD, from which DFT's optimiser starts, 16 runs (149 to 151 atoms): 41 to 231 s each on 8 vCPUs (AMD EPYC, Intel Xeon).", "r²SCAN relaxations of forms, paths and saddles in the DFT code, 23 runs (149 to 151 atoms): 9 to 100 s each on one H100.", "r²SCAN single point, with a search for lower electronic states, in the DFT code, 21 runs (149 to 151 atoms): 15 to 24 s each on one H100.", "PBEsol stresses of the perfect crystal, for its lattice, in the DFT code (1 atoms): 4 s on 16 vCPUs (AMD EPYC).", "PBEsol single point, with a search for lower electronic states, in the DFT code, 8 runs (149 to 151 atoms): 13 to 18 s each on one H100.", "RPBE stresses of the perfect crystal, for its lattice, in the DFT code (1 atoms): 4 s on 16 vCPUs (AMD EPYC).", "RPBE single point, with a search for lower electronic states, in the DFT code, 8 runs (149 to 151 atoms): 13 to 18 s each on one H100.", "r²SCAN single point, with a search for lower electronic states, in the DFT code (150 atoms): 175 s on 16 vCPUs (AMD EPYC).", "PBEsol single point, with a search for lower electronic states, in the DFT code (150 atoms): 96 s on 16 vCPUs (AMD EPYC).", "RPBE single point, with a search for lower electronic states, in the DFT code (150 atoms): 98 s on 16 vCPUs (Intel Xeon).", "r²SCAN relaxations of forms, paths and saddles in the DFT code, 4 runs (107 to 108 atoms): 48 to 170 s each on 8 vCPUs (AMD EPYC).", "r²SCAN single point, with a search for lower electronic states, in the DFT code, 7 runs (107 to 108 atoms): 76 to 95 s each on 8 vCPUs (AMD EPYC).", "PBEsol single point, with a search for lower electronic states, in the DFT code, 5 runs (107 to 108 atoms): 37 to 47 s each on 8 vCPUs (AMD EPYC).", "RPBE single point, with a search for lower electronic states, in the DFT code, 5 runs (107 to 108 atoms): 39 to 50 s each on 8 vCPUs (AMD EPYC)."]}